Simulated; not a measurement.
{"formula": "FrSr(BH4)3", "space_group": "P2_12_12", "property": "orbital make-up of the electronic states", "method": {"name": "r²SCAN, with Löwdin's projections of the states", "program": "our DFT code", "known_error": "In our tests on 61 crystals, our DFT code and VASP agreed within 0.05 eV on a centre and 1 point on a share nine times in ten, but another choice of orbitals often changes a share by 10 to 60% of itself, and typically moves a centre by 0.1 eV, or by 0.3 for an early metal's d and 0.7 for a metal's p."}, "notes": ["Our DFT code projects the states on free atoms' orbitals, made orthogonal by Löwdin's method, and our own script averages over energy, so counts and shares are approximate.", "A shell's centre is the mean energy of the middle 80% of its filled states, over all its element's atoms, and its marks are the means around their 10% and 90% points. Its count includes its share of the bonds, so a formally empty shell has one too.", "Energies are from the valence-band top, and states are counted down to −12 eV, or −17 for B 2p. A shell may have gaps between its marks, so its centre is a mean and needn't be a level. Weight in a distant band can pull a mark far out, and the centre too.", "The shares of the highest filled and the lowest empty state are means over any states that are degenerate with them. Those within 0.3 eV can differ, since a flatter band nearby can outweigh that state.", "The rest of the states lies in shells that aren't named, such as most elements' outer s, or in no orbital, as between the atoms. Most metals' empty p shells aren't projected on, so their neighbours' counts and shares take in part of that weight.", "The empty d shell of Sr is projected on for the shares, and not for the counts.", "The d shell of Sr is wide enough to take in part of the neighbours' states, so its weight in the filled states can be too high.", "The values leave out spin–orbit coupling.", "The remaining notes are on the crystal's structure and ground state.", "Nearly all the compounds of Fr from which the hull is built are copies of like elements' compounds, so a missing competing phase is likelier than usual.", "The gap in r²SCAN is typically 20 to 30% too narrow, by our tests."], "values": {"filled_shells": {"B 2p": {"electrons_per_atom": 2.9, "centre_eV": -0.82, "lower_mark_eV": -1.7, "upper_mark_eV": -0.2}, "H 1s": {"electrons_per_atom": 1.0, "centre_eV": -2.01, "lower_mark_eV": -6.3, "upper_mark_eV": -0.2}}, "shares_within_0.3_eV_of_the_valence_band_top_percent": {"H 1s": 49, "B 2p": 48, "Sr 4d": 1, "the rest": 2}, "shares_within_0.3_eV_of_the_conduction_band_bottom_percent": {"Sr 4d": 66, "B 2p": 16, "H 1s": 6, "the rest": 12}, "shares_of_the_highest_filled_state_percent": {"H 1s": 50, "B 2p": 48, "the rest": 2}, "shares_of_the_lowest_empty_state_percent": {"Sr 4d": 68, "B 2p": 15, "H 1s": 6, "the rest": 11}}, "structure": {"cell": {"a": 7.933, "b": 8.234, "c": 6.109}, "sites": [["Fr", "2a", 0, 0, 0.0436], ["Sr", "2b", 0, 0.5, 0.4822], ["B", "2b", 0, 0.5, 0.9827], ["B", "4c", 0.1887, 0.8134, 0.5611], ["H", "4c", 0.0754, 0.5993, 0.0953], ["H", "4c", 0.1029, 0.4275, 0.8701], ["H", "4c", 0.0578, 0.7733, 0.6491], ["H", "4c", 0.1934, 0.2804, 0.3173], ["H", "4c", 0.2084, 0.7439, 0.3862], ["H", "4c", 0.181, 0.9597, 0.5297]], "relaxed_in": "r²SCAN", "starting_structure": "a guess, made by putting other elements into another crystal's structure, with its cell estimated from like compounds, by learned potentials and a fit to DFT's volumes"}, "ground_state": {"method": "r²SCAN", "program": "our DFT code", "energy_above_hull_meV_per_atom": 0, "magnetic_order": "none"}, "run_times": {"this_property": ["Our DFT code, r²SCAN single point with density of states, 2 runs (34 atoms, 48 k-points, 441-point k-mesh for the density of states): 85 to 99 s each on 16 vCPUs (Intel Xeon).", "Of these, the runs added for the analysis of the shells (methods run: r²SCAN) used 26 vCPU-minutes.", "Of these, the runs added for the analysis of the band edges (methods run: r²SCAN) used 23 vCPU-minutes.", "A calculation may also rest on runs that weren't added for it."]}}